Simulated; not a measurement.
{"material": "P-3m1 La₂O₂S(0001) on I-42d AgGaSe₂(101)", "family": "junctions of semiconductors and insulators", "design": {"substrate": "AgGaSe2", "film": "La2O2S", "fit": 1}, "method": "One abrupt interface between two stoichiometric slabs in vacuum, at 0 K, with the film strained to the substrate. Indices are on the axes of each space group's standard setting. Each crystal was relaxed beforehand in r²SCAN+rVV10 in VASP. The learned potential PET-MAD ranked its faces and endings, and with D3 chose the arrangement, and but for magnetic metals and some other magnets set the film's thinning and inner displacements and each slab's far face, which DFT holds as they are. r²SCAN+rVV10 in our DFT code (PAW, 480 eV, dipole correction) relaxed up to 6 Å on each side of the interface, and the same atoms of each slab alone, for up to three pairs of endings. The values are those of the pair with the highest work of separation less the cost of its two cuts, which is the potential's less what the bare slabs gain in DFT. Band edges are those of the unstrained bulk crystals in HSE06, plus any spin–orbit shift from r²SCAN in VASP, lined up by the atoms' potentials in each slab's middle, and followed to the interface along any field there.", "check_against_measurements": {"summary": "The valence offsets were compared with published measurements on 103 pairs, whatever face was measured, and the conduction offsets on 40, many of them derived from measured gaps. They were 0.91 and 0.93 eV off (root mean square). Half of the valence offsets were within 0.38 eV, but 19 missed by over 1 eV, and the worst by 3.9 eV. Sorted afterwards, those with a face that is said to be made neutral by a partly filled plane, or with a warning of a field, did no better than predicting no change, and those with a gap of over 6 eV were about 1.2 eV off. The work and the dipole are unchecked. About a fifth of the library was added after this comparison: most of its magnets, ordered alloys and semimetals, every crystal of over 24 atoms, and those with Pr, Nd or a noble gas.", "properties": {"valence offset": {"bar": "missed, with a mean error in a change of 0.92 eV, against a bar of 0.35 and 1.76 for predicting no change", "least_change_taken_as_resolved": "0.95 eV"}, "conduction offset": {"bar": "missed, with a mean error in a change of 0.70 eV, against a bar of 0.35 and 1.42 for predicting no change", "least_change_taken_as_resolved": "0.95 eV"}}}, "known_limit": "Our DFT code often warns that a k-mesh, which is shifted off Γ, lacks the crystal's symmetry. For 107 bulk crystals with that warning, the HSE06 gaps were within 0.1 eV of VASP's. Its effect on the slabs is untested.", "warnings": ["Nothing tests how far the two crystals would react in time, or whether this interface could be grown. Other faces, endings or oxygen contents can give very different values."], "substrate": {"formula": "AgGaSe2", "space_group": "I-42d", "lattice_lengths_A": [5.982, 5.982, 10.955], "face": "(101)", "cells_in_the_ending": 1, "outer_planes_before_relaxing": "Se, Ga at 0.5 Å, Se at 1.2 Å, Ga at 1.8 Å", "on_the_relaxed_bare_face": "each element's outermost atom lies at a depth of 0.0 Å for Se, 1.1 Å for Ga and 3.0 Å for Ag", "hse06_gap_eV": 1.39, "r2scan_rvv10_gap_without_spin_orbit_coupling_eV": 0.83, "spin_orbit_coupling_included": true, "bare_ionisation_energy_eV": 5.98, "bare_electron_affinity_eV": 4.59}, "film": {"formula": "La2O2S", "space_group": "P-3m1", "lattice_lengths_A": [4.042, 4.042, 6.931], "face": "(0001)", "cells_in_the_ending": 1, "outer_planes_before_relaxing": "O, La at 0.6 Å, S at 2.6 Å", "on_the_relaxed_bare_face": "each element's outermost atom lies at a depth of 0.0 Å for O, 0.6 Å for La and 2.5 Å for S", "note": "The lattice lengths are the unstrained crystal's, and the bare levels the strained film's.", "hse06_gap_eV": 4.08, "r2scan_rvv10_gap_without_spin_orbit_coupling_eV": 3.34, "spin_orbit_coupling_included": true, "bare_ionisation_energy_eV": 5.59, "bare_electron_affinity_eV": 1.51}, "fit": "8 cells of La₂O₂S(0001) on 3 of AgGaSe₂(101), with [1-100] along [11-1], in 112.0 Å² and 240 atoms; the film is strained by +2.1% and −3.2% in the plane and +0.6% along its normal", "values": {"valence_offset_eV": -0.32, "conduction_offset_eV": 2.37, "work_of_separation_J_per_m2": 0.48, "shortest_distance_across_A": 1.83, "interface_dipole_eV": -0.71, "alignment": "straddling (type I), with the lower conduction edge in AgGaSe₂ and the higher valence edge in AgGaSe₂"}, "standard_errors": {"work_of_separation_J_per_m2": 0.01, "valence_offset_eV": 0.22, "conduction_offset_eV": 0.22, "interface_dipole_eV": 0.11, "shortest_distance_across_A": 0.21}, "definitions": {"valence_offset_eV": "The film's valence edge less the substrate's.", "conduction_offset_eV": "The film's conduction edge less the substrate's.", "work_of_separation_J_per_m2": "The energy to part the interface into two relaxed slabs, with the film still strained.", "shortest_distance_across_A": "The shortest distance between an atom of the substrate and one of the film.", "interface_dipole_eV": "How far joining raises the film's levels against the substrate's, from where a common vacuum level puts them.", "standard_errors": "Rough allowances for tied endings, a field in a slab, charge in r²SCAN's bands or a semimetal's gap on the k-mesh. They aren't statistical, and leave out the method's own error."}, "search": ["the learned potential PET-MAD, with D3's dispersion, relaxed 32 placings of 2 pairs of endings, and has a work of separation of 0.54 J/m² for this one", "AgGaSe₂ ends, before relaxing and in one cell of its face, in Se, Ga at 0.5 Å, Se at 1.2 Å, Ga at 1.8 Å", "La₂O₂S ends, before relaxing and in one cell of its face, in O, La at 0.6 Å, S at 2.6 Å"], "other_endings": ["in the same DFT with AgGaSe₂ ending in Ag, Se at 0.7 Å, Ag at 1.3 Å, Se at 2.1 Å, which ranks 0.01 J/m² behind: valence offset −0.77 eV, conduction offset +1.93 eV, dipole −0.94 eV and work of separation 0.46 J/m², with a bare ionisation energy of 5.76 eV for AgGaSe₂ and O–Ag nearest across (its joined cell's furthest atom, of Ag, moved 1.19 Å)", "another pair of endings ties with the first, in this ranking or in the potential's alone, so its values could have come first"], "bonding": "shortest distance across 1.83 Å (O–Ga, the film's atom first); contacts within 1.17 times their covalent radii and 0.7 Å of both atoms' shortest: O–Ga 0.9 per nm² at 1.83 Å, La–Se 5.4 per nm² at 3.26–3.77 Å", "structure": {"cell_A": [[-2.991, 6.241, 0.0], [-14.954, -6.241, 0.0], [0.0, 0.0, 60.48]], "symbols": "Ag Se Ag Se Ga Se Ga Se Ag Se Ag Se Ga Se Ga Se Ag Se Ag Se Ga Se Ga Se Ag Se Ag Se Ga Se Ga Se Ag Se Ag Se Ga Se Ga Se Ag Se Ag Se Ga Se Ga Se Ag Se Ag Se Ga Se Ga Se Ag Se Ag Se Ga Se Ga Se Ag Se Ag Se Ga Se Ga Se Ag Se Ag Se Ga Se Ga Se Ag Se Ag Se Ga Se Ga Se Ag Se Ag Se Ga Se Ga Se Ag Se Ag Se Ga Se Ga Se Ag Se Ag Se Ga Se Ga Se Ag Se Ag Se Ga Se Ga Se O La S La O O La S La O O La S La O O La S La O O La S La O O La S La O O La S La O O La S La O O La S La O O La S La O O La S La O O La S La O O La S La O O La S La O O La S La O O La S La O O La S La O O La S La O O La S La O O La S La O O La S La O O La S La O O La S La O O La S La O", "substrate_atoms": 120, "positions_from_the_learned_potential_A": [[-6.17, -1.29, 7.71], [-8.08, 0.16, 7.17], [-6.29, 1.47, 8.5], [-7.34, 3.88, 8.99], [-2.91, -0.39, 9.33], [-10.25, 1.49, 10.1], [-8.97, 3.44, 10.74], [-4.49, 5.26, 11.23], [-5.98, 1.02, 12.05], [-7.66, 2.93, 12.71], [-5.98, 4.85, 13.36], [-10.47, 0.62, 14.18], [-8.97, 2.45, 14.67], [-4.3, 4.37, 15.33], [-5.98, 0.05, 15.99], [-7.48, 1.88, 16.48], [-5.98, 3.88, 17.3], [-4.67, -0.44, 17.96], [-8.97, 1.48, 18.61], [-4.49, 3.49, 19.43], [-5.98, -0.93, 19.92], [-7.29, 0.99, 20.58], [-5.98, 2.91, 21.24], [-4.49, -1.5, 21.73], [-8.97, 0.51, 22.55], [-10.65, 2.43, 23.21], [-5.98, -1.9, 23.86], [-7.48, 0.11, 24.68], [-5.98, 1.94, 25.17], [-7.29, 3.86, 25.83], [-2.99, -0.46, 26.49], [-10.47, 1.37, 26.98], [-9.01, 3.36, 27.83], [-4.6, 5.41, 28.41], [-5.78, 0.66, 29.13], [-7.18, 2.87, 29.67], [-6.01, 4.95, 30.26], [-10.24, 0.43, 31.31], [-9.16, 2.46, 30.82], [-4.52, 4.25, 31.97], [-3.18, 4.95, 7.71], [-2.1, 0.16, 7.17], [-15.26, -4.78, 8.5], [-16.31, -2.36, 8.99], [-14.87, -0.39, 9.33], [-4.27, 1.49, 10.1], [-2.99, 3.44, 10.74], [-13.46, -0.98, 11.23], [-14.95, -5.23, 12.05], [-1.68, 2.93, 12.71], [-14.95, -1.39, 13.36], [-4.49, 0.62, 14.18], [-2.99, 2.45, 14.67], [-13.27, -1.87, 15.33], [-14.95, -6.2, 15.99], [-1.5, 1.88, 16.48], [-14.95, -2.36, 17.3], [-16.63, -0.44, 17.96], [-2.99, 1.48, 18.61], [-13.46, -2.76, 19.43], [-2.99, 5.32, 19.92], [-1.31, 0.99, 20.58], [-14.95, -3.33, 21.24], [-16.45, -1.5, 21.73], [-2.99, 0.51, 22.55], [-4.67, 2.43, 23.21], [-2.99, 4.34, 23.86], [-1.5, 0.11, 24.68], [-14.95, -4.3, 25.17], [-16.27, -2.38, 25.83], [-14.95, -0.46, 26.49], [-4.49, 1.37, 26.98], [-2.99, 3.36, 27.89], [-13.63, -0.95, 28.5], [-14.55, -5.48, 29.27], [-16.23, -3.43, 29.84], [-14.88, -1.5, 30.5], [-4.32, 0.44, 31.32], [-3.33, 2.54, 30.91], [-13.34, -2.19, 32.23], [-12.15, -1.29, 7.71], [-14.06, 0.16, 7.17], [-12.27, 1.47, 8.5], [-10.33, -2.36, 8.99], [-8.89, -0.39, 9.33], [-13.24, -4.75, 10.1], [-11.96, -2.8, 10.74], [-7.48, -0.98, 11.23], [-11.96, 1.02, 12.05], [-10.65, -3.31, 12.71], [-8.97, -1.39, 13.36], [-16.45, 0.62, 14.18], [-11.96, -3.79, 14.67], [-7.29, -1.87, 15.33], [-11.96, 0.05, 15.99], [-10.47, -4.37, 16.48], [-8.97, -2.36, 17.3], [-10.65, -0.44, 17.96], [-11.96, -4.76, 18.61], [-7.48, -2.76, 19.43], [-11.96, -0.93, 19.92], [-13.27, 0.99, 20.58], [-8.97, -3.33, 21.24], [-10.47, -1.5, 21.73], [-14.95, 0.51, 22.55], [-13.64, -3.81, 23.21], [-11.96, -1.9, 23.86], [-13.46, 0.11, 24.68], [-11.96, 1.94, 25.17], [-10.28, -2.38, 25.83], [-8.97, -0.46, 26.49], [-13.46, -4.87, 26.98], [-11.9, -2.89, 27.89], [-7.72, -0.96, 28.45], [-11.82, 0.87, 29.2], [-10.4, -3.4, 30.05], [-9.0, -1.48, 30.44], [-16.24, 0.24, 31.44], [-11.86, -4.06, 31.89], [-7.03, -1.83, 31.77], [-10.67, -2.38, 53.31], [-12.05, -4.2, 52.73], [-12.67, 1.78, 50.76], [-10.67, -2.38, 48.79], [-12.08, -4.21, 48.16], [-10.65, -2.38, 46.37], [-12.06, -4.21, 45.73], [-12.67, 1.77, 43.78], [-10.67, -2.38, 41.83], [-12.08, -4.21, 41.19], [-10.65, -2.38, 39.4], [-12.06, -4.21, 38.75], [-12.73, 1.73, 36.81], [-10.54, -2.36, 34.89], [-11.26, -4.31, 33.61], [-14.41, -3.94, 53.31], [-0.83, 0.48, 52.73], [-16.41, 0.22, 50.76], [-14.41, -3.95, 48.79], [-0.86, 0.47, 48.16], [-14.39, -3.94, 46.37], [-0.84, 0.47, 45.73], [-16.41, 0.21, 43.78], [-14.41, -3.94, 41.83], [-0.86, 0.47, 41.19], [-14.39, -3.94, 39.4], [-0.85, 0.48, 38.75], [-16.41, 0.29, 36.73], [-14.71, -3.89, 34.81], [-0.99, 0.56, 34.3], [-14.04, -0.04, 53.31], [-15.41, -1.86, 52.73], [-13.04, -2.12, 50.76], [-14.04, -0.04, 48.79], [-15.44, -1.87, 48.16], [-14.02, -0.04, 46.37], [-15.42, -1.87, 45.73], [-13.05, -2.13, 43.78], [-14.04, -0.04, 41.83], [-15.44, -1.87, 41.19], [-14.02, -0.04, 39.4], [-15.43, -1.86, 38.75], [-13.05, -2.19, 36.74], [-13.9, -0.17, 34.72], [-15.63, -1.87, 34.4], [-3.2, 0.74, 53.31], [-4.57, -1.08, 52.73], [-5.19, 4.9, 50.76], [-3.2, 0.74, 48.79], [-4.6, -1.09, 48.16], [-3.18, 0.74, 46.37], [-4.58, -1.09, 45.73], [-5.2, 4.9, 43.78], [-3.2, 0.74, 41.83], [-4.6, -1.09, 41.19], [-3.18, 0.74, 39.4], [-4.59, -1.09, 38.76], [-5.22, 4.89, 36.85], [-3.29, 0.7, 34.88], [-4.62, -1.16, 34.34], [-2.82, 4.64, 53.31], [-4.2, 2.82, 52.73], [-1.83, 2.56, 50.76], [-2.82, 4.64, 48.79], [-4.23, 2.81, 48.16], [-2.8, 4.64, 46.37], [-4.21, 2.81, 45.73], [-1.83, 2.55, 43.78], [-2.82, 4.64, 41.83], [-4.23, 2.81, 41.19], [-2.8, 4.64, 39.4], [-4.22, 2.81, 38.76], [-1.86, 2.56, 36.86], [-2.91, 4.69, 34.85], [-4.17, 2.74, 34.45], [-6.93, -0.82, 53.31], [-8.31, -2.64, 52.73], [-8.93, 3.34, 50.76], [-6.94, -0.82, 48.79], [-8.34, -2.65, 48.16], [-6.91, -0.82, 46.37], [-8.32, -2.65, 45.73], [-8.94, 3.33, 43.78], [-6.94, -0.82, 41.83], [-8.34, -2.65, 41.19], [-6.91, -0.82, 39.4], [-8.32, -2.65, 38.75], [-8.93, 3.32, 36.84], [-6.92, -0.83, 34.85], [-8.34, -2.65, 34.49], [-6.56, 3.08, 53.31], [-7.94, 1.26, 52.73], [-5.57, 1.0, 50.76], [-6.56, 3.08, 48.79], [-7.97, 1.25, 48.16], [-6.54, 3.08, 46.37], [-7.94, 1.25, 45.73], [-5.57, 0.99, 43.78], [-6.56, 3.08, 41.83], [-7.97, 1.25, 41.19], [-6.54, 3.08, 39.4], [-7.94, 1.26, 38.76], [-5.61, 0.98, 36.85], [-6.54, 3.06, 34.81], [-7.91, 1.26, 34.24], [-10.3, 1.52, 53.31], [-11.68, -0.3, 52.73], [-9.3, -0.56, 50.76], [-10.3, 1.52, 48.79], [-11.71, -0.31, 48.16], [-10.28, 1.52, 46.37], [-11.68, -0.31, 45.73], [-9.31, -0.57, 43.78], [-10.3, 1.52, 41.83], [-11.71, -0.31, 41.19], [-10.28, 1.52, 39.4], [-11.68, -0.31, 38.75], [-9.3, -0.53, 36.85], [-10.25, 1.53, 34.81], [-11.57, -0.31, 34.41]], "relaxed_positions_A": [[-6.17, -1.29, 7.71], [-8.08, 0.16, 7.17], [-6.29, 1.47, 8.5], [-7.34, 3.88, 8.99], [-2.91, -0.39, 9.33], [-10.25, 1.49, 10.1], [-8.97, 3.44, 10.74], [-4.49, 5.26, 11.23], [-5.98, 1.02, 12.05], [-7.66, 2.93, 12.71], [-5.98, 4.85, 13.36], [-10.47, 0.62, 14.18], [-8.97, 2.45, 14.67], [-4.3, 4.37, 15.33], [-5.98, 0.05, 15.99], [-7.48, 1.88, 16.48], [-5.98, 3.88, 17.3], [-4.67, -0.44, 17.96], [-8.97, 1.48, 18.61], [-4.49, 3.49, 19.43], [-5.98, -0.93, 19.92], [-7.29, 0.99, 20.58], [-5.98, 2.91, 21.24], [-4.49, -1.5, 21.73], [-8.97, 0.51, 22.55], [-10.65, 2.43, 23.21], [-5.98, -1.9, 23.86], [-7.48, 0.11, 24.68], [-5.98, 1.94, 25.17], [-7.29, 3.86, 25.83], [-2.99, -0.46, 26.49], [-10.47, 1.37, 26.98], [-8.96, 3.37, 27.84], [-4.63, 5.35, 28.4], [-5.82, 0.63, 29.11], [-7.19, 2.85, 29.71], [-6.03, 4.96, 30.29], [-10.25, 0.38, 31.3], [-9.11, 2.4, 30.96], [-4.55, 4.32, 32.01], [-3.18, 4.95, 7.71], [-2.1, 0.16, 7.17], [-15.26, -4.78, 8.5], [-16.31, -2.36, 8.99], [-14.87, -0.39, 9.33], [-4.27, 1.49, 10.1], [-2.99, 3.44, 10.74], [-13.46, -0.98, 11.23], [-14.95, -5.23, 12.05], [-1.68, 2.93, 12.71], [-14.95, -1.39, 13.36], [-4.49, 0.62, 14.18], [-2.99, 2.45, 14.67], [-13.27, -1.87, 15.33], [-14.95, -6.2, 15.99], [-1.5, 1.88, 16.48], [-14.95, -2.36, 17.3], [-16.63, -0.44, 17.96], [-2.99, 1.48, 18.61], [-13.46, -2.76, 19.43], [-2.99, 5.32, 19.92], [-1.31, 0.99, 20.58], [-14.95, -3.33, 21.24], [-16.45, -1.5, 21.73], [-2.99, 0.51, 22.55], [-4.67, 2.43, 23.21], [-2.99, 4.34, 23.86], [-1.5, 0.11, 24.68], [-14.95, -4.3, 25.17], [-16.27, -2.38, 25.83], [-14.95, -0.46, 26.49], [-4.49, 1.37, 26.98], [-2.93, 3.34, 27.91], [-13.65, -1.0, 28.47], [-14.62, -5.51, 29.24], [-16.27, -3.45, 29.93], [-14.9, -1.5, 30.51], [-4.37, 0.46, 31.31], [-3.38, 2.57, 31.02], [-13.31, -2.13, 32.17], [-12.15, -1.29, 7.71], [-14.06, 0.16, 7.17], [-12.27, 1.47, 8.5], [-10.33, -2.36, 8.99], [-8.89, -0.39, 9.33], [-13.24, -4.75, 10.1], [-11.96, -2.8, 10.74], [-7.48, -0.98, 11.23], [-11.96, 1.02, 12.05], [-10.65, -3.31, 12.71], [-8.97, -1.39, 13.36], [-16.45, 0.62, 14.18], [-11.96, -3.79, 14.67], [-7.29, -1.87, 15.33], [-11.96, 0.05, 15.99], [-10.47, -4.37, 16.48], [-8.97, -2.36, 17.3], [-10.65, -0.44, 17.96], [-11.96, -4.76, 18.61], [-7.48, -2.76, 19.43], [-11.96, -0.93, 19.92], [-13.27, 0.99, 20.58], [-8.97, -3.33, 21.24], [-10.47, -1.5, 21.73], [-14.95, 0.51, 22.55], [-13.64, -3.81, 23.21], [-11.96, -1.9, 23.86], [-13.46, 0.11, 24.68], [-11.96, 1.94, 25.17], [-10.28, -2.38, 25.83], [-8.97, -0.46, 26.49], [-13.46, -4.87, 26.98], [-11.86, -2.91, 27.94], [-7.74, -1.01, 28.43], [-11.83, 0.79, 29.19], [-10.37, -3.46, 30.08], [-8.97, -1.53, 30.46], [-16.28, 0.24, 31.39], [-11.91, -4.06, 31.9], [-6.98, -1.83, 31.75], [-10.66, -2.4, 53.32], [-12.04, -4.21, 52.74], [-12.66, 1.77, 50.76], [-10.66, -2.4, 48.8], [-12.07, -4.22, 48.16], [-10.64, -2.39, 46.37], [-12.04, -4.22, 45.74], [-12.66, 1.76, 43.78], [-10.66, -2.4, 41.83], [-12.07, -4.22, 41.19], [-10.64, -2.39, 39.4], [-12.04, -4.22, 38.75], [-12.72, 1.72, 36.81], [-10.56, -2.37, 34.91], [-11.4, -4.31, 33.64], [-14.4, -3.96, 53.32], [-0.82, 0.47, 52.74], [-16.39, 0.21, 50.76], [-14.4, -3.96, 48.8], [-0.85, 0.46, 48.16], [-14.38, -3.95, 46.37], [-0.83, 0.46, 45.74], [-16.4, 0.2, 43.78], [-14.4, -3.96, 41.83], [-0.85, 0.46, 41.19], [-14.38, -3.95, 39.4], [-0.83, 0.47, 38.76], [-16.38, 0.28, 36.73], [-14.66, -3.91, 34.82], [-0.94, 0.55, 34.32], [-14.02, -0.05, 53.32], [-15.4, -1.87, 52.74], [-13.03, -2.13, 50.76], [-14.02, -0.06, 48.8], [-15.43, -1.88, 48.16], [-14.0, -0.05, 46.37], [-15.41, -1.88, 45.74], [-13.03, -2.14, 43.78], [-14.03, -0.05, 41.83], [-15.43, -1.88, 41.19], [-14.0, -0.05, 39.4], [-15.41, -1.87, 38.76], [-13.04, -2.2, 36.75], [-13.92, -0.17, 34.78], [-15.59, -1.88, 34.41], [-3.18, 0.73, 53.32], [-4.56, -1.09, 52.74], [-5.18, 4.89, 50.76], [-3.18, 0.72, 48.8], [-4.59, -1.1, 48.16], [-3.16, 0.73, 46.37], [-4.57, -1.1, 45.74], [-5.18, 4.88, 43.78], [-3.18, 0.73, 41.83], [-4.59, -1.1, 41.19], [-3.16, 0.73, 39.4], [-4.57, -1.1, 38.76], [-5.2, 4.87, 36.84], [-3.26, 0.68, 34.9], [-4.61, -1.17, 34.34], [-2.81, 4.63, 53.32], [-4.19, 2.81, 52.74], [-1.81, 2.55, 50.76], [-2.81, 4.63, 48.8], [-4.22, 2.8, 48.16], [-2.79, 4.63, 46.37], [-4.19, 2.8, 45.74], [-1.82, 2.54, 43.78], [-2.81, 4.63, 41.83], [-4.22, 2.8, 41.19], [-2.79, 4.63, 39.4], [-4.2, 2.8, 38.76], [-1.84, 2.55, 36.84], [-2.88, 4.66, 34.88], [-4.14, 2.71, 34.42], [-6.92, -0.83, 53.32], [-8.3, -2.65, 52.74], [-8.92, 3.33, 50.76], [-6.92, -0.84, 48.8], [-8.33, -2.66, 48.16], [-6.9, -0.83, 46.37], [-8.3, -2.66, 45.74], [-8.92, 3.32, 43.78], [-6.92, -0.83, 41.83], [-8.33, -2.66, 41.19], [-6.9, -0.83, 39.4], [-8.3, -2.66, 38.76], [-8.92, 3.31, 36.83], [-6.92, -0.84, 34.86], [-8.35, -2.66, 34.48], [-6.55, 3.07, 53.32], [-7.92, 1.25, 52.74], [-5.55, 0.99, 50.76], [-6.55, 3.07, 48.8], [-7.95, 1.24, 48.16], [-6.53, 3.07, 46.37], [-7.93, 1.24, 45.74], [-5.56, 0.98, 43.78], [-6.55, 3.07, 41.83], [-7.95, 1.24, 41.19], [-6.53, 3.07, 39.4], [-7.93, 1.25, 38.76], [-5.6, 0.97, 36.84], [-6.55, 3.05, 34.82], [-7.93, 1.27, 34.22], [-10.29, 1.51, 53.32], [-11.66, -0.31, 52.74], [-9.29, -0.57, 50.76], [-10.29, 1.51, 48.8], [-11.69, -0.32, 48.16], [-10.26, 1.51, 46.37], [-11.67, -0.32, 45.74], [-9.3, -0.58, 43.78], [-10.29, 1.51, 41.83], [-11.69, -0.32, 41.19], [-10.26, 1.51, 39.4], [-11.67, -0.32, 38.76], [-9.29, -0.55, 36.84], [-10.27, 1.51, 34.85], [-11.6, -0.33, 34.42]], "largest_force_eV_per_A": 0.068}, "run_times": ["structure search with the learned potential PET-MAD and D3 (240 atoms): 427 s on 16 vCPUs (AMD EPYC).", "r²SCAN+rVV10 potentials and edges of a bulk crystal in our DFT code, 2 runs (5 to 8 atoms): 5 to 7 s each on 16 vCPUs (AMD EPYC, Intel Xeon).", "HSE06 band edges of a bulk crystal in our DFT code, 2 runs (5 to 8 atoms): 8 to 15 s each on 16 vCPUs (AMD EPYC).", "r²SCAN+rVV10 relaxation of a slab in our DFT code, 5 runs (120 to 240 atoms): 184 to 3,307 s each on 16 vCPUs (AMD EPYC, Intel Xeon).", "r²SCAN+rVV10 single point of a slab in our DFT code, 2 runs (240 atoms): 466 to 645 s each on 60 vCPUs (AMD EPYC, Intel Xeon).", "r²SCAN+rVV10 single point of a slab in our DFT code, 3 runs (120 atoms): 127 to 420 s each on 16 vCPUs (AMD EPYC, Intel Xeon)."]}